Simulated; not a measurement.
{"formula": "Fr4As2S5", "space_group": "Cm", "property": "Bader charges", "method": {"name": "r²SCAN+rVV10, with Bader's analysis of the density", "program": "our DFT code", "known_error": "In our tests on over 100 crystals, our DFT code's and VASP's mean charges of an element differed by 0.01 e in the median, and by about 0.3 e at most, in perchlorates, where our DFT code's match a calculation with all the electrons."}, "notes": ["Sites are numbered by element in the order of the structure's list, and are given only where an element's atoms differ by 0.05 e or more.", "A Bader charge is not an oxidation state: in a salt it's usually smaller, and in an alloy it also counts how the atoms share the space.", "Our own script averages the atoms' charges, and gives any maximum of the density on a bond between two like atoms of a non-metal or metalloid to those atoms.", "The values leave out spin–orbit coupling.", "The remaining notes are on the crystal's structure and ground state.", "Nearly all the compounds of Fr from which the hull is built are copies of like elements' compounds, so a missing competing phase is likelier than usual.", "The gap in r²SCAN+rVV10 is typically 20 to 30% too narrow, by our tests."], "values": {"mean_charges_e": {"Fr": 0.82, "As": 0.74, "S": -0.95}, "charges_of_unlike_sites_e": {"S1": -0.77, "S2": -1.0, "S3": -1.0}, "mean_basin_volumes_Å3": {"Fr": 43.3, "As": 26.7, "S": 35.6}}, "structure": {"cell": {"a": 11.673, "b": 8.036, "c": 9.474, "beta": 105.07}, "sites": [["Fr", "2a", 0, 0, 0], ["Fr", "2a", 0.1529, 0, 0.5765], ["Fr", "2a", 0.3872, 0, 0.3143], ["Fr", "2a", 0.7194, 0, 0.6168], ["As", "2a", 0.476, 0, 0.8452], ["As", "2a", 0.7284, 0, 0.2148], ["S", "2a", 0.6813, 0, 0.9623], ["S", "4b", 0.1374, 0.2799, 0.2757], ["S", "4b", 0.46, 0.2133, 0.6927]], "relaxed_in": "r²SCAN+rVV10", "starting_structure": "a guess, made by putting other elements into another crystal's structure, with its cell estimated from like compounds, by learned potentials and a fit to DFT's volumes"}, "ground_state": {"method": "r²SCAN+rVV10", "program": "our DFT code", "energy_above_hull_meV_per_atom": 39, "magnetic_order": "none"}, "notes_on_the_results": {"notes": ["The basins leave out 6% of the cell, where the density is under 0.001 electrons per bohr³."]}, "run_times": {"this_property": ["Our DFT code, r²SCAN+rVV10 single point with Bader charges (11 atoms, 96 k-points): 42 s on 16 vCPUs (Intel Xeon)."]}}